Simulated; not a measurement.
{"formula": "Y4AlSi4", "space_group": "C2/m", "property": "Bader charges", "method": {"name": "r²SCAN, with Bader's analysis of the density", "program": "our DFT code", "known_error": "In our tests on over 100 crystals, our DFT code's and VASP's mean charges of an element differed by 0.01 e in the median, and by about 0.3 e at most, in perchlorates, where our DFT code's match a calculation with all the electrons."}, "notes": ["Sites are numbered by element in the order of the structure's list, and are given only where an element's atoms differ by 0.05 e or more.", "A Bader charge is not an oxidation state: in a salt it's usually smaller, and in an alloy it also counts how the atoms share the space.", "Our own script averages the atoms' charges, and gives any maximum of the density on a bond between two like atoms of a non-metal or metalloid to those atoms.", "Electrons between the atoms, as in an electride, count as an atom's unless the density has a maximum there."], "structure": {"cell": {"a": 10.512, "b": 4.156, "c": 9.198, "beta": 109.98}, "sites": [["Y", "4i", 0.1072, 0, 0.3834], ["Y", "4i", 0.2487, 0, 0.842], ["Al", "2a", 0, 0, 0], ["Si", "4i", 0.3912, 0, 0.388], ["Si", "4i", 0.4597, 0, 0.1601]], "relaxed_in": "r²SCAN", "starting_structure": "a guess, made by putting other elements into another crystal's structure, and relaxing or resizing it with learned potentials"}, "values": {"mean_charges_e": {"Y": 1.52, "Al": 0.59, "Si": -1.66}, "charges_of_unlike_sites_e": {"Si1": -1.45, "Si2": -1.88}, "mean_basin_volumes_Å3": {"Y": 16.5, "Al": 16.5, "Si": 26.6}}, "ground_state": {"method": "r²SCAN", "program": "our DFT code", "energy_above_hull_meV_per_atom": 6, "magnetic_order": "none"}, "run_times": {"this_property": ["Our DFT code, r²SCAN single point with Bader charges (9 atoms, 480 k-points): 11 s on 16 vCPUs (AMD EPYC)."]}}